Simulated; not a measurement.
{"subject": "Diffusion of the Si vacancy along the coincidence interface of Pnma NiSi(010) with Ta-terminated WC-type TaN(0001)", "series": ["Vacancies, alone or with a guest, diffusing along the coincidence interface of Pnma NiSi(010) with Ta-terminated WC-type TaN(0001), in which the moving element changes", "Diffusion of the Si vacancy along interfaces of NiSi (MnP type), in which the liner or cap changes"], "method": "Plane-wave PAW r²SCAN, at a cutoff of 510 eV, with no spin–orbit coupling, zero-point energy, tunnelling or entropy. The periodic cell has 277 sites and one defect, 7.6 Å from its images. Its size is fixed, as are the atoms at its second interface, 12.4 Å away through the NiSi and 10.9 Å on the other side. The perfect crystal's cell has 96 sites, and meshes that are about as dense. A learned potential proposed the defect's forms and the hops between them, some of several atoms at once, from 4.5 Å into the NiSi, where heights are negative, to 1.0 Å beyond the interface. An optimiser of ours then relaxed on r²SCAN's forces the forms that might be lowest, and the forms and saddles of the lowest routes, aiming at 0.03 eV/Å, on 3 k-points and with a Gaussian smearing of 0.25 eV. Those runs had no spin. For some lesser hop it found only a path that stays under the route's top, and no saddle. Hops in which atoms pass from site to site in a ring round the cell, or that take an antisite about half its width from the rest of the defect, were left out. Each relaxed hop was traced from end to end, in steps that move no atom by more than about 1 Å, so a short one may have no points but its ends and its top. No frequencies were calculated. Each energy is a single point on 19 k-points, with a search for lower electronic states, extrapolated from a smearing of 0.15 eV. There the program solves a few k-points and interpolates to the rest, and the search's trials take a coarser mesh. The other methods are such single points on r²SCAN's deciding structures, on 19 k-points, scaled to their own volume of NiSi: PBEsol (480 eV, lengths × 0.9978) and RPBE (480 eV, lengths × 1.0162). Lengths, charges and moments are r²SCAN's. A route is a chain of hops that carries the defect on without end, at least partly along the named direction, and its migration barrier is its highest point over that defect's lowest form. Either element could hop into the vacancy, making antisites near it (up to three in the search's starts), so the defect is any such group that lacks one Si atom, and it travels whole. Routes that need a second vacancy are left out. The clean interface has the crystal's composition, and a strongly bound defect may mean that a real one doesn't. Each migration barrier counts from the lowest state in its own cell, so where the interface binds the mover it can have a higher one than the crystal and still carry more.", "known_errors": "In random cases without a gap, a second search, twice as hard and on another potential, changed the easiest direction's value by 0.03 eV on average (2% of the mean value), and by over 0.1 eV in 4 of 32, and the other direction's by 0.02 eV on average (1% of the mean value), and by over 0.1 eV in 3 of 32. In tests, mostly of metals' grain boundaries, a new search in a cell of about twice the area changed the easiest direction's value by 0.15 eV on average (8% of the mean value), and by over 0.1 eV in 7 of 12, and the other direction's by 0.13 eV on average (6% of the mean value), and by over 0.1 eV in 3 of 11. One ordered boundary or interface at 0 K isn't a real one, which is more disordered and has many routes. ", "lab_check": "This sort missed its lab check, of activation energies along wires' interfaces. Differences between liners or caps were off by 0.39 eV, or 128% of their measured size. Real liners and caps are often amorphous, and ours are crystals.", "clean_interface": {"method": "r²SCAN", "surface_cells_of_wire_and_partner": [5, 19], "angle_between_their_shortest_lattice_vectors_deg": 7.4, "wire_strain_percent": 0, "partner_principal_strains_percent": [3.5, -3.0], "wire_thickness_A": 12.4, "partner_thickness_A": 10.9, "wire_atoms_in_a_full_layer": 20, "wire_atoms_added_at_the_interface": 4, "wires_outer_layers": [{"atoms": 24, "spacing_from_the_partners_first_layer_A": 2.2}], "pairs_across_the_interface": {"Ni-N": {"shortest_A": 3.49}, "Ni-Ta": {"shortest_A": 2.49, "within_3.53_A": {"pairs_per_nm2": 27.4, "mean_A": 2.88}}, "Si-N": {"shortest_A": 3.63}, "Si-Ta": {"shortest_A": 2.53, "within_3.37_A": {"pairs_per_nm2": 25.3, "mean_A": 2.79}}}, "work_of_separation_J_m2": 4.55, "parted_face": "The faces keep the interface's own arrangement or number of atoms, so they aren't both perfect.", "work_of_adhesion_against_a_perfect_face_J_m2": 4.51, "work_of_parting_one_layer_within_the_wire_J_m2": 3.08, "found_by": "learned potentials' searches over translations and the number of the wire's formula units, with the lowest forms relaxed in r²SCAN. The orientation and termination were chosen, and the interface was kept sharp.", "antisites": "The clean interface already has Si near a site of the crystal's Ni (1.1 Å from the plane). Sites here are named by their atoms in the clean cell. So a guest or vacancy in such an atom's place is really on the other sublattice, and its binding includes that antisite's removal, while the other element in its place restores the crystal's order."}, "in_the_perfect_crystal": [{"defect": "the Si vacancy", "searched": {"PET-MAD": {"starts": 283, "forms": 169, "paths": 51}, "r²SCAN": {"forms": 7, "paths": 1}}, "forms": [{"form": "A", "emptiest_Si_site_before_it_was_emptied": {"neighbours_A": {"Ni": [2.26, 2.31, 2.31, 2.36, 2.39, 2.39], "Si": [2.65, 2.65]}, "next_atom_beyond_those_A": 3.16, "Voronoi_volume_A3": 12.3}, "nearest_atom_to_that_site_now_A": 2.25, "over_the_lowest_form_eV": {"r²SCAN": 0.0}}, {"form": "B", "antisites": ["Ni on Si, 2.4 Å from the empty site"], "element_of_the_empty_site": "Ni", "emptiest_Ni_site_before_it_was_emptied": {"neighbours_A": {"Si": [2.26, 2.31, 2.31, 2.36, 2.39, 2.39], "Ni": [2.64, 2.64, 2.69, 2.69]}, "next_atom_beyond_those_A": 3.34, "Voronoi_volume_A3": 11.5}, "nearest_atom_to_that_site_now_A": 1.88, "over_the_lowest_form_eV": {"r²SCAN": 1.13}}, {"form": "C", "emptiest_Si_site_before_it_was_emptied": {"neighbours_A": {"Ni": [2.26, 2.31, 2.31, 2.36, 2.39, 2.39], "Si": [2.65, 2.65]}, "next_atom_beyond_those_A": 3.16, "Voronoi_volume_A3": 12.3}, "nearest_atom_to_that_site_now_A": 1.8, "host_atoms_well_off_their_sites": 1, "over_the_lowest_form_eV": {"r²SCAN": 1.26}}, {"form": "D", "antisites": ["Ni on Si, 4.7 Å from the empty site"], "element_of_the_empty_site": "Ni", "emptiest_Ni_site_before_it_was_emptied": {"neighbours_A": {"Si": [2.26, 2.31, 2.31, 2.36, 2.39, 2.39], "Ni": [2.64, 2.64, 2.69, 2.69]}, "next_atom_beyond_those_A": 3.34, "Voronoi_volume_A3": 11.5}, "nearest_atom_to_that_site_now_A": 2.08, "over_the_lowest_form_eV": {"r²SCAN": 1.77}}, {"form": "E", "antisites": ["Ni on Si, 4.0 Å from the empty site"], "element_of_the_empty_site": "Ni", "emptiest_Ni_site_before_it_was_emptied": {"neighbours_A": {"Si": [2.26, 2.31, 2.31, 2.36, 2.39, 2.39], "Ni": [2.64, 2.64, 2.69, 2.69]}, "next_atom_beyond_those_A": 3.34, "Voronoi_volume_A3": 11.5}, "nearest_atom_to_that_site_now_A": 2.12, "over_the_lowest_form_eV": {"r²SCAN": 1.79}}, {"form": "F", "antisites": ["Ni on Si, 3.8 Å from the empty site"], "element_of_the_empty_site": "Ni", "emptiest_Ni_site_before_it_was_emptied": {"neighbours_A": {"Si": [2.26, 2.31, 2.31, 2.36, 2.39, 2.39], "Ni": [2.64, 2.64, 2.69, 2.69]}, "next_atom_beyond_those_A": 3.34, "Voronoi_volume_A3": 11.5}, "nearest_atom_to_that_site_now_A": 2.08, "over_the_lowest_form_eV": {"r²SCAN": 1.8}}], "main_hops": [{"hop": 1, "between_forms": ["A", "A"], "atoms_that_move_A": [["Si", 2.42]], "Si_at_the_top": {"neighbours_A": {"Ni": [2.13, 2.15]}, "next_atom_beyond_those_A": 2.46, "Voronoi_volume_A3": 14.4, "Bader_charge_e": 0.64}, "top_over_its_two_ends_eV": {"r²SCAN": [0.96, 0.96]}, "top_over_the_lowest_form_eV": {"r²SCAN": 0.96}}], "lowest_route_in_any_direction": {"hops_in_a_repeat": 2, "repeat_A": 3.34, "highest_hop": 1, "migration_barrier_eV": {"r²SCAN": 0.96, "PBEsol": 0.95, "RPBE": 0.88}}}], "at_the_interface": [{"defect": "the Si vacancy", "searched": {"PET-MAD": {"starts": 807, "forms": 278, "paths": 238}, "r²SCAN": {"forms": 10, "paths": 2, "further_tops_looked_at": 4}}, "forms": [{"form": "A", "antisites": ["Ni on Si, 2.9 Å from the empty site", "Si on Ni, 2.4 Å from the empty site"], "atoms_between_sites": ["Si"], "element_of_the_empty_site": "Si", "emptiest_Si_site_before_it_was_emptied": {"height_A": -1.14, "neighbours_A": {"Ni": [2.3, 2.32, 2.39, 2.61], "Si": [2.54, 2.6, 2.77, 2.86], "Ta": [2.6, 2.63]}, "next_atom_beyond_those_A": 3.4, "Voronoi_volume_A3": 12.9}, "nearest_atom_to_that_site_now_A": 1.53, "host_atoms_well_off_their_sites": 1, "over_the_lowest_form_eV": {"r²SCAN": 0.0}}, {"form": "B", "emptiest_Si_site_before_it_was_emptied": {"height_A": -1.15, "neighbours_A": {"Ni": [2.28, 2.39, 2.53], "Ta": [2.58, 2.71], "Si": [2.6, 2.64, 2.65, 2.72, 2.77]}, "next_atom_beyond_those_A": 3.06, "Voronoi_volume_A3": 13.5}, "nearest_atom_to_that_site_now_A": 2.3, "over_the_lowest_form_eV": {"r²SCAN": 0.14}}, {"form": "C", "antisites": ["Ni on Si, 4.1 Å from the empty site"], "element_of_the_empty_site": "Ni", "emptiest_Ni_site_before_it_was_emptied": {"height_A": -1.13, "neighbours_A": {"Si": [2.23, 2.34, 2.34, 2.42, 2.57], "Ni": [2.47, 2.89], "Ta": [2.76, 2.81, 2.83]}, "next_atom_beyond_those_A": 3.32, "Voronoi_volume_A3": 12.8}, "nearest_atom_to_that_site_now_A": 1.8, "over_the_lowest_form_eV": {"r²SCAN": 0.22}}, {"form": "D", "antisites": ["Ni on Si, 2.3 Å from the empty site"], "element_of_the_empty_site": "Ni", "emptiest_Ni_site_before_it_was_emptied": {"height_A": -3.11, "neighbours_A": {"Si": [2.26, 2.28, 2.31, 2.31, 2.32, 2.49], "Ni": [2.54, 2.61, 2.67, 2.68]}, "next_atom_beyond_those_A": 3.32, "Voronoi_volume_A3": 11.3}, "nearest_atom_to_that_site_now_A": 1.82, "over_the_lowest_form_eV": {"r²SCAN": 0.22}}, {"form": "E", "antisites": ["Ni on Si, 2.4 Å from the empty site"], "element_of_the_empty_site": "Ni", "emptiest_Ni_site_before_it_was_emptied": {"height_A": -1.47, "neighbours_A": {"Si": [2.25, 2.28, 2.33, 2.35, 2.41, 2.53], "Ni": [2.64, 2.68], "Ta": [2.7]}, "next_atom_beyond_those_A": 3.13, "Voronoi_volume_A3": 12.0}, "nearest_atom_to_that_site_now_A": 1.87, "over_the_lowest_form_eV": {"r²SCAN": 0.29}}, {"form": "F", "antisites": ["Ni on Si, 2.3 Å from the empty site", "Ni on Si, 4.6 Å from the empty site", "Si on Ni, 2.7 Å from the empty site"], "element_of_the_empty_site": "Ni", "emptiest_Ni_site_before_it_was_emptied": {"height_A": -1.0, "neighbours_A": {"Si": [2.29, 2.33, 2.33, 2.33, 2.61], "Ni": [2.47, 2.65, 2.67], "Ta": [2.66, 2.72, 2.79]}, "next_atom_beyond_those_A": 3.51, "Voronoi_volume_A3": 11.7}, "nearest_atom_to_that_site_now_A": 1.92, "over_the_lowest_form_eV": {"r²SCAN": 0.41}}, {"form": "G", "emptiest_Si_site_before_it_was_emptied": {"height_A": -1.05, "neighbours_A": {"Ni": [2.26, 2.33, 2.33], "Si": [2.4, 2.6, 2.71, 2.77, 2.86], "Ta": [2.58, 2.64]}, "next_atom_beyond_those_A": 3.19, "Voronoi_volume_A3": 12.5}, "nearest_atom_to_that_site_now_A": 2.15, "over_the_lowest_form_eV": {"r²SCAN": 0.52}}], "main_hops": [{"hop": 1, "between_forms": ["B", "G"], "atoms_that_move_A": [["Si", 2.26]], "Si_at_the_top": {"height_A": -0.98, "neighbours_A": {"Ni": [2.23, 2.52, 2.77], "Si": [2.36, 2.38], "Ta": [2.55, 2.6]}, "next_atom_beyond_those_A": 2.99, "Voronoi_volume_A3": 14.8, "Bader_charge_e": -0.25}, "top_over_its_two_ends_eV": {"r²SCAN": [0.62, 0.24]}, "top_over_the_lowest_form_eV": {"r²SCAN": 0.76}}, {"hop": 2, "between_forms": ["G", "E"], "atoms_that_move_A": [["Ni", 2.44], ["Si", 2.28]], "Ni_at_the_top": {"height_A": -1.44, "neighbours_A": {"Si": [2.18, 2.2, 2.31, 2.35, 2.43], "Ni": [2.57, 2.63], "Ta": [2.65]}, "next_atom_beyond_those_A": 3.17, "Voronoi_volume_A3": 12.4, "Bader_charge_e": -0.75}, "top_over_its_two_ends_eV": {"r²SCAN": [0.85, 1.08]}, "top_over_the_lowest_form_eV": {"r²SCAN": 1.37}}], "lowest_route_along_[100]": {"hops_in_a_repeat": 3, "repeat_A": {"[100]": 5.11, "[00-1]": 5.57}, "highest_hop": 2, "migration_barrier_eV": {"r²SCAN": 1.37, "PBEsol": 1.33, "RPBE": 1.2}}, "lowest_route_along_[00-1]": {"hops_in_a_repeat": 3, "repeat_A": {"[100]": 5.11, "[00-1]": 5.57}, "highest_hop": 2, "migration_barrier_eV": {"r²SCAN": 1.37, "PBEsol": 1.33, "RPBE": 1.2}}}], "result": {"in the perfect crystal": {"migration_barrier_eV": {"r²SCAN": 0.96, "PBEsol": 0.95, "RPBE": 0.88}}, "along [100]": {"migration_barrier_eV": {"r²SCAN": 1.37, "PBEsol": 1.33, "RPBE": 1.2}}, "along [00-1]": {"migration_barrier_eV": {"r²SCAN": 1.37, "PBEsol": 1.33, "RPBE": 1.2}}, "segregation_energy_eV_negative_if_bound": {"r²SCAN": -0.95, "PBEsol": -0.97, "RPBE": -0.76}, "easiest_top_over_the_lowest_state_in_the_perfect_crystal_eV": {"r²SCAN": 0.42, "PBEsol": 0.36, "RPBE": 0.44}, "easiest_direction_less_the_perfect_crystal_eV": {"r²SCAN": 0.41, "PBEsol": 0.38, "RPBE": 0.31}, "agreement": "The methods agree on the sign. In r²SCAN, PBEsol and RPBE the migration barrier is higher along the interface. They span 0.10 eV, or 24% of the largest.", "with_the_segregation_energy_counted": {"about": "That difference plus the segregation energy is the change in the activation energy of the flux that this defect carries, while it's dilute and in equilibrium with the perfect crystal. A strongly bound one soon fills its sites, and then gains less. Another defect may carry more.", "easiest_direction_less_the_perfect_crystal_eV": {"r²SCAN": -0.55, "PBEsol": -0.59, "RPBE": -0.45}, "agreement": "The methods agree on the sign. In r²SCAN, PBEsol and RPBE that flux has a lower activation energy along the interface. They span 0.14 eV, or 24% of the largest."}, "log10_rates": {"about": "The common logarithm of (kT/h) exp(−E/kT), per second, with that migration barrier as E. The prefactor is assumed, and entropies and correlation are left out, so it may be off by a few powers of ten. It's for a defect that is already there.", "at_100_C": {"easiest direction": {"r²SCAN": -5.6, "PBEsol": -5.1, "RPBE": -3.3, "spread": 2.3}, "perfect crystal": {"r²SCAN": -0.1, "PBEsol": 0.1, "RPBE": 1.0, "spread": 1.1}}, "at_400_C": {"easiest direction": {"r²SCAN": 2.9, "PBEsol": 3.2, "RPBE": 4.2, "spread": 1.3}, "perfect crystal": {"r²SCAN": 6.0, "PBEsol": 6.0, "RPBE": 6.6, "spread": 0.6}}}}, "structures": {"of": "the Si vacancy, at the interface, relaxed in r²SCAN", "cell_A": [[5.1101, 5.5699, 0.0], [-15.3303, 11.1397, 0.0], [-0.7997, 1.3897, 23.2833]], "interface_at_z_A": 11.64, "symbols": "Ni Ni Ni Ni Ni Ni Ni Ni Ni Ni N N N N N N N N N N N N N N N N N N N Ta Ta Ta Ta Ta Ta Ta Ta Ta Ta Ta Ta Ta Ta Ta Ta Ta Ta Ta Si Si Si Si Si Si Si Si Si Si Ni Ni Ni Ni Ni Ni Ni Ni Ni Ni Ni Ni Ni Ni Ni Ni Ni Ni Ni Ni Ni Ni Ni Ni Ni Ni Ni Ni Ni Ni Ni Ni Ni Ni Ni Ni Ni Ni Ni Ni Ni Ni Ni Ni Ni Ni Ni Ni Ni Ni Ni Ni Ni Ni Ni Ni Ni Ni Ni Ni Ta Ta Ta Ta Ta Ta Ta Ta Ta Ta Ta Ta Ta Ta Ta Ta Ta Ta Ta N N N N N N N N N N N N N N N N N N N Ta Ta Ta Ta Ta Ta Ta Ta Ta Ta Ta Ta Ta Ta Ta Ta Ta Ta Ta N N N N N N N N N N N N N N N N N N N Ta Ta Ta Ta Ta Ta Ta Ta Ta Ta Ta Ta Ta Ta Ta Ta Ta Ta Ta Ni Ni Si Si Si Si Si Si Si Si Si Si Si Si Si Si Si Si Si Si Si Si Si Si Si Si Si Si Si Si Si Si Si Si Si Si Si Si Si Si Si Si Si Si Si Si Si Si Si Si Si Si Si Si Si Si Si Si Si Si Si Si Si", "lowest_form_A": [[-10.76, 12.07, 0.3], [-8.19, 11.13, 0.3], [-5.95, 6.6, 0.43], [-3.44, 6.08, 0.47], [-5.71, 10.78, 0.13], [-3.2, 11.14, 0.43], [-1.06, 0.91, 0.33], [-13.41, 11.47, 0.21], [-0.88, 6.77, 0.41], [1.54, 6.15, 0.25], [-5.7, 7.11, 19.98], [-7.59, 9.48, 19.95], [-9.49, 11.82, 19.91], [-14.31, 13.85, 19.92], [-0.84, 5.05, 19.95], [-2.75, 7.38, 20.0], [-4.63, 9.77, 19.97], [-6.5, 12.12, 19.93], [-8.41, 14.46, 19.9], [-11.36, 14.15, 19.9], [2.14, 5.36, 19.9], [0.24, 7.67, 19.92], [-1.7, 10.04, 20.0], [-3.56, 12.41, 19.98], [-10.55, 9.18, 19.96], [-12.42, 11.51, 19.92], [-10.29, 16.8, 19.92], [-1.9, 2.44, 19.92], [-3.8, 4.75, 19.96], [-7.13, 6.18, 21.47], [-8.93, 8.51, 21.47], [-10.82, 10.84, 21.45], [-0.34, 1.74, 21.38], [-2.15, 4.12, 21.47], [-4.14, 6.35, 21.45], [-5.99, 8.78, 21.41], [-7.9, 11.2, 21.33], [-9.77, 13.47, 21.33], [-12.71, 13.13, 21.35], [0.82, 4.39, 21.36], [-1.12, 6.74, 21.42], [-3.07, 9.08, 21.47], [-4.95, 11.44, 21.41], [-6.84, 13.78, 21.36], [-8.74, 16.13, 21.38], [-11.6, 15.77, 21.41], [1.86, 7.04, 21.32], [-0.09, 9.3, 21.38], [-11.71, 9.91, 0.24], [-9.8, 7.37, 0.29], [-1.8, 9.19, 0.35], [0.85, 8.46, 0.47], [-7.12, 8.72, 0.26], [-4.22, 8.34, 0.37], [3.2, 4.31, 0.19], [-9.02, 13.52, 0.21], [-1.73, 4.55, 0.31], [0.64, 2.35, 0.28], [-8.22, 14.82, 1.87], [-10.77, 8.63, 1.98], [-3.2, 9.32, 2.26], [-0.66, 8.71, 2.23], [-8.23, 9.21, 2.2], [-5.76, 8.62, 2.13], [1.79, 3.72, 1.9], [-10.8, 14.23, 1.75], [-3.25, 3.91, 2.14], [-0.77, 3.16, 1.96], [-10.91, 12.11, 3.53], [-8.36, 11.43, 3.65], [-5.88, 6.56, 3.88], [-3.32, 5.9, 3.8], [-5.86, 12.08, 3.78], [-3.32, 11.41, 3.87], [-0.75, 0.95, 3.47], [-13.48, 11.42, 3.5], [-0.73, 6.59, 3.75], [1.81, 5.89, 3.61], [-8.31, 14.91, 5.23], [-10.91, 8.66, 5.36], [-3.24, 9.32, 5.53], [-0.64, 8.68, 5.48], [-8.36, 9.31, 5.4], [-5.8, 8.64, 5.57], [1.95, 3.76, 5.21], [-10.86, 14.23, 5.19], [-3.18, 3.8, 5.41], [-0.6, 3.11, 5.24], [-10.99, 12.13, 6.92], [-8.49, 11.47, 6.97], [-5.87, 6.51, 7.2], [-3.26, 5.85, 7.07], [-5.97, 12.12, 7.12], [-3.34, 11.38, 7.16], [-0.66, 0.99, 6.82], [-13.52, 11.51, 6.92], [-0.66, 6.6, 6.98], [1.95, 5.94, 6.97], [-8.36, 15.02, 8.62], [-11.05, 8.69, 8.81], [-3.23, 9.29, 8.9], [-0.49, 8.56, 8.8], [-8.48, 9.22, 8.7], [-5.86, 8.64, 8.82], [1.95, 3.82, 8.53], [-10.85, 14.24, 8.5], [-3.01, 3.77, 8.69], [-0.52, 3.31, 8.59], [-11.04, 12.25, 10.36], [-6.49, 11.99, 10.52], [-5.87, 6.53, 10.43], [-3.28, 5.66, 10.43], [-5.06, 9.98, 10.76], [-3.21, 11.5, 10.57], [-1.58, 2.64, 10.67], [-13.61, 11.74, 10.34], [0.28, 6.58, 10.62], [4.31, 5.85, 10.57], [-7.02, 6.11, 12.78], [-8.83, 8.51, 12.78], [-10.79, 10.88, 12.77], [-0.32, 1.71, 12.72], [-2.3, 4.08, 12.76], [-4.1, 6.43, 12.78], [-5.96, 8.75, 12.77], [-7.83, 11.15, 12.78], [-9.77, 13.45, 12.77], [-12.73, 13.15, 12.63], [0.71, 4.35, 12.66], [-1.18, 6.63, 12.79], [-3.06, 9.15, 12.75], [-4.9, 11.48, 12.77], [-6.73, 13.79, 12.66], [-13.82, 10.48, 12.65], [-11.68, 15.79, 12.76], [1.83, 6.98, 12.68], [-0.1, 9.33, 12.76], [-5.68, 7.1, 14.24], [-7.53, 9.47, 14.24], [-9.44, 11.8, 14.23], [1.02, 2.7, 14.16], [-0.89, 5.03, 14.21], [-2.76, 7.41, 14.22], [-4.64, 9.77, 14.22], [-6.48, 12.12, 14.2], [-8.36, 14.43, 14.16], [-11.36, 14.13, 14.18], [2.08, 5.33, 14.17], [0.2, 7.66, 14.18], [-1.68, 10.04, 14.24], [-8.63, 6.83, 14.23], [-10.51, 9.17, 14.18], [-12.44, 11.5, 14.13], [-10.28, 16.76, 14.16], [-1.94, 2.4, 14.18], [-3.85, 4.76, 14.23], [-7.05, 6.14, 15.67], [-8.92, 8.49, 15.64], [-10.81, 10.83, 15.62], [-0.33, 1.72, 15.6], [-2.22, 4.07, 15.63], [-4.1, 6.42, 15.66], [-5.97, 8.78, 15.66], [-7.84, 11.13, 15.64], [-9.73, 13.46, 15.62], [-12.7, 13.16, 15.58], [0.74, 4.36, 15.59], [-1.14, 6.71, 15.64], [-3.02, 9.06, 15.65], [-4.89, 11.42, 15.65], [-6.77, 13.77, 15.6], [-8.66, 16.1, 15.58], [-11.63, 15.8, 15.6], [1.82, 7.0, 15.6], [-0.07, 9.35, 15.64], [-5.7, 7.11, 17.11], [-7.58, 9.46, 17.09], [-9.47, 11.81, 17.06], [-14.31, 13.85, 17.04], [-0.86, 5.05, 17.07], [-2.75, 7.4, 17.1], [-4.62, 9.76, 17.1], [-6.5, 12.11, 17.07], [-8.39, 14.45, 17.04], [-11.36, 14.14, 17.04], [2.09, 5.34, 17.04], [0.21, 7.69, 17.07], [-1.67, 10.04, 17.11], [-3.54, 12.4, 17.1], [-10.54, 9.17, 17.07], [-12.43, 11.51, 17.04], [-10.27, 16.78, 17.04], [-1.94, 2.42, 17.05], [-3.82, 4.76, 17.09], [-7.05, 6.14, 18.56], [-8.93, 8.49, 18.54], [-10.82, 10.83, 18.52], [-0.33, 1.74, 18.49], [-2.2, 4.08, 18.53], [-4.09, 6.42, 18.55], [-5.98, 8.78, 18.54], [-7.86, 11.13, 18.5], [-9.75, 13.47, 18.48], [-12.7, 13.17, 18.48], [0.75, 4.37, 18.49], [-1.13, 6.71, 18.53], [-3.02, 9.06, 18.56], [-4.9, 11.42, 18.53], [-6.78, 13.77, 18.5], [-8.67, 16.11, 18.49], [-11.62, 15.81, 18.49], [1.83, 7.01, 18.49], [-0.06, 9.35, 18.53], [-9.76, 9.97, 10.7], [-1.99, 7.81, 10.76], [-12.49, 12.72, 1.83], [-9.85, 10.77, 1.94], [-7.47, 6.97, 2.12], [-4.99, 5.39, 2.11], [-7.17, 12.48, 1.84], [-4.86, 10.81, 2.19], [2.63, 7.23, 1.95], [-9.96, 16.38, 1.76], [-2.36, 7.17, 2.15], [0.15, 5.35, 1.94], [-11.78, 9.91, 3.58], [-9.3, 8.01, 3.75], [-1.61, 9.95, 3.87], [0.96, 8.1, 3.78], [-6.7, 9.87, 3.82], [-4.22, 8.08, 3.86], [3.5, 4.33, 3.46], [-9.23, 13.62, 3.52], [-1.6, 4.43, 3.7], [0.94, 2.45, 3.55], [-12.54, 12.69, 5.2], [-10.03, 10.85, 5.27], [-7.48, 7.13, 5.53], [-4.91, 5.28, 5.5], [-7.48, 12.72, 5.33], [-4.95, 10.82, 5.5], [2.83, 7.17, 5.25], [-9.97, 16.42, 5.16], [-2.34, 7.18, 5.43], [0.3, 5.3, 5.34], [-11.88, 9.94, 7.01], [-9.39, 8.02, 7.07], [-1.61, 9.87, 7.23], [1.06, 8.08, 7.11], [-6.86, 9.91, 7.18], [-4.19, 8.05, 7.23], [-11.79, 15.5, 6.89], [-9.3, 13.7, 6.92], [-1.5, 4.42, 6.95], [0.97, 2.55, 6.92], [-12.57, 12.79, 8.64], [-10.06, 10.93, 8.63], [-7.54, 7.12, 8.84], [-4.82, 5.21, 8.8], [-7.67, 12.81, 8.65], [-4.97, 10.89, 8.76], [3.21, 7.02, 8.7], [-10.05, 16.48, 8.59], [-2.26, 7.07, 8.68], [0.41, 5.46, 8.62], [-12.13, 10.04, 10.52], [-9.76, 7.69, 10.5], [-1.46, 9.98, 10.61], [1.21, 8.7, 10.65], [-7.33, 9.73, 10.61], [-4.22, 7.95, 10.59], [-8.8, 12.23, 10.66], [-1.18, 4.86, 10.49], [0.9, 2.75, 10.41], [2.13, 5.12, 10.52], [-10.56, 14.66, 10.66]], "top_of_the_easiest_route_A": [[-10.76, 12.07, 0.3], [-8.19, 11.13, 0.3], [-5.95, 6.6, 0.43], [-3.44, 6.08, 0.47], [-5.71, 10.78, 0.13], [-3.2, 11.14, 0.43], [-1.06, 0.91, 0.33], [-13.41, 11.47, 0.21], [-0.88, 6.77, 0.41], [1.54, 6.15, 0.25], [-5.7, 7.11, 19.98], [-7.59, 9.48, 19.95], [-9.49, 11.82, 19.91], [-14.31, 13.85, 19.92], [-0.84, 5.05, 19.95], [-2.75, 7.38, 20.0], [-4.63, 9.77, 19.97], [-6.5, 12.12, 19.93], [-8.41, 14.46, 19.9], [-11.36, 14.15, 19.9], [2.14, 5.36, 19.9], [0.24, 7.67, 19.92], [-1.7, 10.04, 20.0], [-3.56, 12.41, 19.98], [-10.55, 9.18, 19.96], [-12.42, 11.51, 19.92], [-10.29, 16.8, 19.92], [-1.9, 2.44, 19.92], [-3.8, 4.75, 19.96], [-7.13, 6.18, 21.47], [-8.93, 8.51, 21.47], [-10.82, 10.84, 21.45], [-0.34, 1.74, 21.38], [-2.15, 4.12, 21.47], [-4.14, 6.35, 21.45], [-5.99, 8.78, 21.41], [-7.9, 11.2, 21.33], [-9.77, 13.47, 21.33], [-12.71, 13.13, 21.35], [0.82, 4.39, 21.36], [-1.12, 6.74, 21.42], [-3.07, 9.08, 21.47], [-4.95, 11.44, 21.41], [-6.84, 13.78, 21.36], [-8.74, 16.13, 21.38], [-11.6, 15.77, 21.41], [1.86, 7.04, 21.32], [-0.09, 9.3, 21.38], [-11.71, 9.91, 0.24], [-9.8, 7.37, 0.29], [-1.8, 9.19, 0.35], [0.85, 8.46, 0.47], [-7.12, 8.72, 0.26], [-4.22, 8.34, 0.37], [3.2, 4.31, 0.19], [-9.02, 13.52, 0.21], [-1.73, 4.55, 0.31], [0.64, 2.35, 0.28], [-8.22, 14.83, 1.86], [-10.77, 8.62, 1.98], [-3.2, 9.31, 2.26], [-0.66, 8.71, 2.22], [-8.23, 9.21, 2.2], [-5.76, 8.61, 2.13], [1.78, 3.72, 1.9], [-10.81, 14.23, 1.75], [-3.25, 3.9, 2.14], [-0.78, 3.15, 1.95], [-10.91, 12.1, 3.5], [-8.36, 11.42, 3.65], [-5.88, 6.55, 3.88], [-3.32, 5.9, 3.81], [-5.86, 12.07, 3.78], [-3.32, 11.4, 3.87], [-0.76, 0.95, 3.46], [-13.49, 11.41, 3.51], [-0.74, 6.58, 3.75], [1.79, 5.88, 3.63], [-8.32, 14.89, 5.23], [-10.91, 8.65, 5.35], [-3.23, 9.31, 5.53], [-0.64, 8.66, 5.5], [-8.37, 9.3, 5.39], [-5.8, 8.64, 5.57], [1.92, 3.74, 5.26], [-10.86, 14.22, 5.15], [-3.18, 3.79, 5.42], [-0.62, 3.1, 5.25], [-11.0, 12.12, 6.93], [-8.5, 11.44, 6.96], [-5.87, 6.53, 7.2], [-3.24, 5.85, 7.1], [-5.97, 12.1, 7.1], [-3.34, 11.38, 7.16], [-0.71, 0.97, 6.8], [-13.52, 11.45, 6.85], [-0.63, 6.55, 7.08], [1.91, 5.9, 6.92], [-8.37, 14.94, 8.58], [-11.05, 8.65, 8.8], [-3.23, 9.3, 8.9], [-0.52, 8.6, 8.8], [-8.49, 9.21, 8.69], [-5.86, 8.65, 8.81], [2.03, 3.78, 8.47], [-10.87, 14.27, 8.62], [-3.05, 3.79, 8.68], [-0.52, 3.26, 8.68], [-11.14, 12.18, 10.38], [-6.52, 12.0, 10.52], [-5.88, 6.56, 10.43], [-3.25, 5.69, 10.41], [-5.07, 9.99, 10.76], [-3.22, 11.52, 10.58], [-1.89, 2.55, 10.66], [-13.63, 11.36, 10.2], [0.15, 6.69, 10.59], [2.4, 5.7, 10.42], [-7.02, 6.12, 12.79], [-8.81, 8.5, 12.78], [-10.79, 10.9, 12.78], [-0.32, 1.73, 12.7], [-2.3, 4.08, 12.76], [-4.1, 6.43, 12.77], [-5.96, 8.75, 12.77], [-7.83, 11.16, 12.78], [-9.73, 13.46, 12.76], [-12.74, 13.16, 12.66], [0.77, 4.38, 12.63], [-1.18, 6.62, 12.77], [-3.07, 9.15, 12.76], [-4.9, 11.48, 12.78], [-6.7, 13.79, 12.69], [-13.76, 10.5, 12.71], [-11.6, 15.81, 12.68], [1.8, 6.99, 12.69], [-0.14, 9.33, 12.8], [-5.68, 7.11, 14.25], [-7.53, 9.47, 14.24], [-9.43, 11.81, 14.22], [1.03, 2.72, 14.15], [-0.87, 5.02, 14.2], [-2.76, 7.41, 14.21], [-4.64, 9.77, 14.22], [-6.47, 12.12, 14.21], [-8.35, 14.44, 14.18], [-11.36, 14.15, 14.15], [2.1, 5.34, 14.13], [0.19, 7.66, 14.2], [-1.7, 10.05, 14.25], [-8.63, 6.83, 14.24], [-10.5, 9.18, 14.19], [-12.41, 11.5, 14.18], [-10.25, 16.78, 14.16], [-1.95, 2.41, 14.17], [-3.85, 4.76, 14.24], [-7.05, 6.14, 15.67], [-8.92, 8.49, 15.65], [-10.8, 10.83, 15.63], [-0.32, 1.73, 15.58], [-2.22, 4.07, 15.63], [-4.1, 6.42, 15.66], [-5.97, 8.78, 15.66], [-7.84, 11.13, 15.64], [-9.73, 13.47, 15.61], [-12.7, 13.17, 15.58], [0.75, 4.37, 15.58], [-1.14, 6.71, 15.64], [-3.02, 9.06, 15.66], [-4.89, 11.42, 15.65], [-6.76, 13.77, 15.61], [-8.65, 16.11, 15.6], [-11.62, 15.81, 15.58], [1.82, 7.0, 15.59], [-0.07, 9.35, 15.65], [-5.7, 7.11, 17.11], [-7.58, 9.47, 17.09], [-9.46, 11.81, 17.06], [-14.31, 13.86, 17.03], [-0.86, 5.05, 17.07], [-2.75, 7.4, 17.1], [-4.62, 9.76, 17.1], [-6.5, 12.11, 17.08], [-8.38, 14.45, 17.05], [-11.35, 14.16, 17.03], [2.1, 5.35, 17.03], [0.21, 7.69, 17.07], [-1.67, 10.04, 17.11], [-3.54, 12.4, 17.1], [-10.54, 9.18, 17.07], [-12.42, 11.52, 17.05], [-10.27, 16.79, 17.04], [-1.93, 2.42, 17.05], [-3.82, 4.76, 17.09], [-7.05, 6.14, 18.56], [-8.93, 8.49, 18.54], [-10.82, 10.83, 18.52], [-0.32, 1.74, 18.49], [-2.2, 4.08, 18.53], [-4.09, 6.42, 18.56], [-5.97, 8.78, 18.55], [-7.86, 11.13, 18.5], [-9.75, 13.48, 18.48], [-12.7, 13.18, 18.48], [0.76, 4.38, 18.49], [-1.13, 6.71, 18.53], [-3.02, 9.06, 18.56], [-4.9, 11.42, 18.54], [-6.78, 13.78, 18.51], [-8.67, 16.11, 18.49], [-11.62, 15.82, 18.48], [1.83, 7.01, 18.48], [-0.06, 9.35, 18.53], [-9.71, 9.97, 10.71], [-2.03, 7.86, 10.78], [-12.51, 12.72, 1.83], [-9.85, 10.76, 1.93], [-7.46, 6.96, 2.13], [-4.98, 5.39, 2.11], [-7.16, 12.47, 1.83], [-4.85, 10.8, 2.19], [2.62, 7.22, 1.96], [-9.96, 16.38, 1.76], [-2.36, 7.16, 2.16], [0.14, 5.35, 1.94], [-11.79, 9.91, 3.58], [-9.3, 8.0, 3.74], [-1.6, 9.94, 3.87], [0.95, 8.1, 3.78], [-6.7, 9.86, 3.81], [-4.22, 8.07, 3.87], [3.47, 4.32, 3.46], [-9.22, 13.61, 3.51], [-1.6, 4.42, 3.7], [0.93, 2.46, 3.57], [-12.53, 12.69, 5.18], [-10.04, 10.85, 5.26], [-7.49, 7.13, 5.52], [-4.89, 5.28, 5.51], [-7.49, 12.71, 5.33], [-4.94, 10.81, 5.49], [2.81, 7.16, 5.24], [-10.0, 16.4, 5.14], [-2.32, 7.15, 5.46], [0.26, 5.28, 5.35], [-11.86, 9.92, 7.0], [-9.4, 8.02, 7.06], [-1.62, 9.89, 7.22], [1.04, 8.07, 7.1], [-6.86, 9.9, 7.17], [-4.17, 8.05, 7.24], [-11.77, 15.47, 6.86], [-9.34, 13.67, 6.92], [-1.49, 4.39, 6.99], [0.93, 2.51, 6.97], [-12.6, 12.69, 8.62], [-10.06, 10.92, 8.64], [-7.54, 7.12, 8.83], [-4.84, 5.25, 8.8], [-7.68, 12.75, 8.63], [-4.97, 10.9, 8.76], [2.94, 7.11, 8.61], [-10.01, 16.46, 8.45], [-2.23, 7.05, 8.72], [0.52, 5.38, 8.79], [-12.04, 9.89, 10.55], [-9.78, 7.68, 10.51], [-1.46, 10.01, 10.63], [1.06, 8.84, 10.66], [-7.32, 9.72, 10.61], [-4.24, 7.97, 10.59], [-12.31, 14.57, 10.5], [-8.85, 12.25, 10.65], [-1.18, 4.76, 10.5], [-0.08, 1.48, 10.11], [-9.78, 14.88, 10.58]]}, "run_times": ["search for forms and paths on the learned potential PET-MAD (276 atoms): 22,098 s on 16 vCPUs (AMD EPYC).", "r²SCAN relaxations of forms, paths and saddles in the DFT code, 10 runs (276 atoms): 1,096 to 9,352 s each on 16 vCPUs (AMD EPYC, Intel Xeon).", "search for forms and paths on the learned potential PET-MAD, 6 runs (95 to 276 atoms): 2 to 1,118 s each on 8 vCPUs (AMD EPYC).", "r²SCAN single point, with a search for lower electronic states, in the DFT code, 9 runs (276 atoms): 87 to 97 s each on one H100.", "PBEsol stresses of the perfect crystal, for its lattice, in the DFT code (8 atoms): 54 s on 16 vCPUs (AMD EPYC).", "PBEsol single point, with a search for lower electronic states, in the DFT code, 2 runs (276 atoms): 45 to 47 s each on one H100.", "RPBE stresses of the perfect crystal, for its lattice, in the DFT code (8 atoms): 49 s on 16 vCPUs (AMD EPYC).", "RPBE single point, with a search for lower electronic states, in the DFT code, 2 runs (276 atoms): 46 to 48 s each on one H100.", "r²SCAN single point, with a search for lower electronic states, in the DFT code (277 atoms): 94 s on one H200.", "PBEsol single point, with a search for lower electronic states, in the DFT code (277 atoms): 47 s on one H200.", "RPBE single point, with a search for lower electronic states, in the DFT code (277 atoms): 54 s on one H200.", "r²SCAN relaxations of forms, paths and saddles in the DFT code, 6 runs (95 atoms): 128 to 1,099 s each on 8 vCPUs (AMD EPYC).", "r²SCAN single point, with a search for lower electronic states, in the DFT code, 8 runs (95 to 96 atoms): 360 to 967 s each on 8 vCPUs (AMD EPYC, Intel Xeon).", "PBEsol single point, with a search for lower electronic states, in the DFT code, 3 runs (95 to 96 atoms): 326 to 422 s each on 8 vCPUs (AMD EPYC).", "RPBE single point, with a search for lower electronic states, in the DFT code, 3 runs (95 to 96 atoms): 261 to 352 s each on 8 vCPUs (AMD EPYC)."]}